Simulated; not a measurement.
{"formula": "Gd2CI2", "space_group": "P-3m1", "property": "orbital make-up of the electronic states", "method": {"name": "r²SCAN+rVV10, with Löwdin's projections of the states", "program": "our DFT code", "known_error": "In our tests on 61 crystals, our DFT code and VASP agreed within 0.05 eV on a centre and 1 point on a share nine times in ten, but another choice of orbitals often changes a share by 10 to 60% of itself, and typically moves a centre by 0.1 eV, or by 0.3 for an early metal's d and 0.7 for a metal's p."}, "notes": ["Our DFT code projects the states on free atoms' orbitals, made orthogonal by Löwdin's method, and our own script averages over energy, so counts and shares are approximate.", "A shell's centre is the mean energy of the middle 80% of its filled states, over all its element's atoms, and its marks are the means around their 10% and 90% points. Its count includes its share of the bonds, so a formally empty shell has one too.", "r²SCAN puts Gd's filled 4f states about 3 eV too high, and its empty ones too low.", "Energies are from the valence-band top, and states are counted down to −12 eV, or −17 for Gd 5d, C 2p and I 5p. A shell may have gaps between its marks, so its centre is a mean and needn't be a level. Weight in a distant band can pull a mark far out, and the centre too.", "The shares of the highest filled and the lowest empty state are means over any states that are degenerate with them. Those within 0.3 eV can differ, since a flatter band nearby can outweigh that state.", "The rest of the states lies in shells that aren't named, such as most elements' outer s, or in no orbital, as between the atoms. Most metals' empty p shells aren't projected on, so their neighbours' counts and shares take in part of that weight.", "The d shell of Gd is wide enough to take in part of the neighbours' states, so its weight in the filled states can be too high.", "These states are calculated without spin–orbit coupling, which would split Gd 4f and I 5p.", "The remaining notes are on the crystal's structure and ground state.", "With spin–orbit coupling a gap in r²SCAN+rVV10 is usually too narrow, so it needn't be nearer the real one than the gap without.", "r²SCAN+rVV10 can choose the wrong magnetic order, or give one to a crystal that really has none."], "caution": "The crystal's structure or ground state is in some doubt; see the notes after the results.", "values": {"filled_shells": {"Gd 5d": {"electrons_per_atom": 1.9, "centre_eV": null, "lower_mark_eV": null, "upper_mark_eV": -0.4}, "Gd 4f": {"electrons_per_atom": 7.1, "centre_eV": -4.28, "lower_mark_eV": -4.3, "upper_mark_eV": -4.2}, "C 2p": {"electrons_per_atom": 3.4, "centre_eV": -0.7, "lower_mark_eV": -1.8, "upper_mark_eV": -0.3}, "I 5p": {"electrons_per_atom": 5.2, "centre_eV": -2.6, "lower_mark_eV": -3.9, "upper_mark_eV": -1.1}}, "shares_within_0.3_eV_of_the_valence_band_top_percent": {"C 2p": 50, "I 5p": 22, "Gd 5d": 22, "Gd 4f": 3, "the rest": 3}, "shares_within_0.3_eV_of_the_conduction_band_bottom_percent": {"Gd 5d": 90, "I 5p": 4, "C 2p": 3, "Gd 4f": 1, "the rest": 2}, "shares_of_the_highest_filled_state_percent": {"I 5p": 52, "C 2p": 32, "Gd 5d": 9, "Gd 4f": 6, "the rest": 1}, "shares_of_the_lowest_empty_state_percent": {"Gd 5d": 95, "I 5p": 2, "C 2p": 1, "the rest": 3}}, "structure": {"cell": {"a": 3.896, "c": 10.536}, "sites": [["Gd", "2d", "1/3", "2/3", 0.1266], ["C", "1a", 0, 0, 0], ["I", "2d", "1/3", "2/3", 0.6672]], "relaxed_in": "r²SCAN+rVV10", "starting_structure": "a guess, made by putting other elements into a known structure and scaling its cell"}, "ground_state": {"method": "r²SCAN+rVV10", "program": "our DFT code", "energy_above_hull_meV_per_atom": 52, "magnetic_order": "antiferromagnetic", "kind_of_order_is_decided_in_this_method": false}, "notes_on_the_results": {"notes": ["Part of Gd 5d lies far down, among the s bands, which pull its lower mark down to −9.0 eV, and can pull its centre too, which comes out at −2.30 eV, so neither is given as a value.", "The remaining notes are on the crystal's structure and ground state.", "The magnetic order is undecided, since the lowest states are too close to rank with confidence.", "The gap depends on the order: in r²SCAN+rVV10 and on the same k-points, another state, with a net moment of 14.0 μB per formula unit, has a gap that is 0.53 eV narrower.", "At its size, the gap in r²SCAN+rVV10 is typically 20 to 40% too narrow, by our tests, and can be under half the real one."]}, "run_times": {"this_property": ["Our DFT code, r²SCAN+rVV10 single point with density of states (10 atoms, 320 k-points, 2,025-point k-mesh for the density of states, spin-polarised): 3.7 min on 16 vCPUs (Intel Xeon)."]}}